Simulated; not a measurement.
{"material": "amorphous Sb₂₄Ge₁₇Si₁₅Se₄₄", "family": "chalcogenide glasses", "design": {"Ge": 17, "As": 0, "Sb": 24, "Si": 15, "Ga": 0, "chalcogens": {"Se": 100}}, "nominal_atomic_percent": {"Sb": 24, "Ge": 17, "Si": 15, "Se": 44.0}, "method": "One small cell of this glass, which a learned potential quenched from the melt. r²SCAN-D3 in the DFT code relaxed the atoms without spin, in a cell whose volume the potential had set, and HSE06 was run on the result. A gap lies between a cell's highest filled and lowest empty levels at Γ. The gap without tail states leaves about four orbitals per hundred atoms out of each band. The formation energy is from the elements' crystals, with no correction. The quench is many orders of magnitude faster than any real melt's, and the glass has no hydrogen or pores, so a deposited film may be denser or lighter. This composition may crystallise or unmix when it is really melted. In tests r²SCAN-D3 lowered the potential's resting cells by 20 to 75 meV/atom, so the potential's structures are approximate.", "check_against_measurements": "None of these values has been checked against measurements.", "atoms_in_the_cell": {"Ge": 13, "Sb": 18, "Se": 34, "Si": 12}, "shows_crystalline_order": false, "formation_energy_ev_per_atom": -0.147, "r2scan_gap_ev": 0.781, "r2scan_gap_without_tail_states_ev": 1.506, "hse06_gap_ev": 1.077, "hse06_gap_without_tail_states_ev": 1.867, "relaxation": {"converged": true, "steps": 19, "energy_change_ev": -3.609, "largest_force_left_ev_per_angstrom": 0.048}, "structure_from_the_learned_potential": {"cubic_cell_side_angstrom": 13.266, "positions_angstrom": {"Ge": [[6.691, 8.141, 9.311], [1.377, 5.689, 0.954], [0.779, 8.853, 7.604], [12.986, 3.827, 11.443], [0.242, 4.51, 7.283], [11.371, 1.899, 8.665], [4.234, 0.617, 10.222], [12.213, 0.463, 11.774], [5.828, 0.941, 6.454], [10.469, 5.439, 0.992], [3.364, 2.515, 8.79], [2.212, 7.553, 5.896], [3.704, 10.842, 1.986]], "Sb": [[11.287, 5.869, 7.786], [2.369, 0.251, 3.892], [7.698, 10.011, 11.105], [9.312, 9.185, 1.492], [12.619, 7.676, 9.546], [2.812, 10.211, 8.888], [4.082, 7.866, 9.898], [5.13, 10.416, 12.418], [1.29, 5.942, 10.876], [9.114, 11.598, 13.23], [6.611, 1.049, 11.333], [6.47, 12.657, 0.423], [7.608, 12.365, 9.457], [8.397, 0.087, 6.242], [5.113, 1.197, 3.859], [0.554, 9.808, 3.815], [5.004, 12.264, 8.207], [2.862, 11.854, 11.31]], "Se": [[0.44, 3.376, 2.032], [4.593, 3.688, 0.501], [7.92, 6.059, 9.528], [6.878, 9.204, 2.412], [10.265, 6.993, 12.289], [9.871, 10.349, 4.22], [2.497, 13.064, 1.186], [2.855, 10.999, 4.482], [5.544, 2.91, 7.75], [1.643, 9.527, 1.27], [6.743, 5.236, 2.805], [12.763, 11.472, 12.391], [6.353, 6.943, 12.758], [12.627, 11.941, 2.838], [10.958, 1.527, 0.251], [9.626, 9.669, 8.026], [7.897, 7.299, 5.58], [10.895, 13.176, 9.847], [9.005, 1.101, 3.886], [3.139, 6.495, 2.527], [1.072, 5.209, 5.122], [6.522, 10.465, 5.942], [9.441, 2.442, 7.176], [12.612, 6.766, 2.13], [2.046, 1.134, 7.219], [10.549, 4.507, 4.163], [12.483, 1.402, 5.124], [8.279, 3.961, 12.752], [11.639, 7.471, 5.6], [10.978, 3.803, 10.102], [3.915, 3.439, 4.35], [3.572, 6.291, 7.692], [12.772, 10.775, 6.636], [0.844, 1.735, 11.093]], "Si": [[7.594, 8.87, 7.231], [10.447, 2.401, 5.05], [13.256, 2.136, 7.143], [2.147, 4.727, 8.733], [0.693, 11.628, 1.054], [8.235, 6.092, 11.785], [10.934, 9.52, 6.162], [4.518, 4.683, 2.57], [12.033, 3.553, 0.367], [7.825, 9.289, 4.452], [6.511, 4.934, 0.571], [12.714, 4.92, 3.493]]}}, "structure_relaxed_by_dft": {"cubic_cell_side_angstrom": 13.266, "positions_angstrom": {"Ge": [[6.857, 8.37, 9.912], [1.32, 5.848, 1.074], [0.845, 8.578, 7.87], [12.899, 3.872, 11.55], [0.071, 4.543, 7.259], [11.351, 1.87, 8.683], [3.933, 0.64, 9.877], [12.169, 0.467, 11.877], [5.829, 1.01, 6.326], [10.279, 5.375, 1.246], [3.274, 2.578, 8.483], [2.154, 7.572, 5.995], [4.672, 11.364, 1.092]], "Sb": [[11.153, 5.953, 7.891], [2.594, 13.216, 3.732], [8.723, 9.745, 11.479], [9.127, 9.7, 1.137], [12.559, 7.631, 9.818], [3.193, 9.663, 8.598], [4.292, 8.144, 10.754], [4.912, 10.809, 11.717], [1.353, 5.831, 10.83], [8.705, 12.181, 13.024], [6.375, 1.153, 10.805], [6.286, 0.263, 0.326], [6.958, 12.155, 9.195], [8.245, 13.166, 6.698], [5.244, 1.165, 3.684], [1.019, 9.649, 3.706], [4.484, 12.486, 7.692], [2.488, 11.73, 10.603]], "Se": [[0.454, 3.449, 2.051], [4.386, 3.899, 0.297], [7.87, 6.14, 9.656], [7.015, 9.267, 2.676], [10.513, 6.529, 12.28], [10.075, 10.355, 4.44], [2.587, 12.946, 0.952], [3.259, 10.809, 4.354], [5.404, 3.092, 7.397], [1.673, 9.345, 1.081], [6.547, 4.896, 2.888], [12.636, 11.463, 12.452], [6.79, 6.971, 13.127], [12.892, 11.727, 2.9], [11.06, 1.468, 0.481], [9.83, 9.845, 8.243], [7.888, 7.446, 6.0], [10.795, 13.214, 9.968], [8.833, 1.283, 3.674], [3.083, 6.467, 2.714], [1.111, 5.158, 5.17], [6.725, 10.6, 6.153], [9.421, 2.4, 7.227], [12.418, 6.728, 2.281], [1.865, 1.175, 7.053], [10.613, 4.448, 4.409], [12.324, 1.202, 5.102], [8.134, 3.783, 12.754], [11.645, 7.446, 5.764], [10.949, 3.773, 10.109], [3.532, 3.105, 4.042], [3.563, 6.17, 7.466], [13.056, 10.606, 6.863], [0.769, 1.78, 11.179]], "Si": [[7.717, 9.063, 7.658], [10.279, 2.209, 4.975], [13.107, 2.178, 7.006], [2.101, 4.778, 8.554], [0.791, 11.421, 0.981], [8.381, 5.914, 11.846], [11.099, 9.534, 6.349], [4.314, 4.561, 2.516], [11.895, 3.597, 0.502], [8.027, 9.341, 4.691], [6.458, 4.85, 0.618], [12.697, 4.89, 3.604]]}}, "run_times": ["a learned potential's quench at 0.5 K/ps in LAMMPS, 4 melts to a run, 4 runs (400 atoms): 5,341 to 5,371 s each on 4 vCPUs (AMD EPYC).", "a learned potential's quench of 6 small cells in LAMMPS (82 atoms): 183 s on 4 vCPUs (Intel Xeon).", "r²SCAN-D3 relaxation, 6 runs (77 to 82 atoms): 78 to 190 s each on 16 vCPUs (AMD EPYC).", "r²SCAN-D3 single point, 6 runs (77 to 82 atoms): 8 to 52 s each on 16 vCPUs (AMD EPYC, Intel Xeon).", "HSE06 single point, 6 runs (77 to 82 atoms): 22 to 113 s each on 16 vCPUs (AMD EPYC, Intel Xeon)."]}